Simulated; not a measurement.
{"series": "Adsorption of the hydrides of C, N, O and F on hydroxylated MgO(111), with 13.1 bridging OH per nm²", "what_changes": "the element", "about": "These values are gathered from the members' own records, and the series may have further members that aren't given here. A pair of members is compared in the methods that have both. The methods disagree on it if two put it in opposite orders, each by more than any stated margin, and it's otherwise too close to tell if one is within that margin. Signs are counted likewise. A percentage is null where the mean size is within the margin. Agreement between methods doesn't show that they're right.", "quantities": [{"quantity": "adsorption energy, in eV", "methods_and_checks": ["Plane-wave PAW DFT, with one adsorbate in a periodic slab's cell. A learned potential proposed the poses, r²SCAN+rVV10 relaxed the best, and the other functionals took its lowest structure, which they relaxed again on metals and left as it was elsewhere, so another form may be lower in them. Each value is for the lowest structure found in which the adsorbate stays whole, counted from the clean slab and the free adsorbate, and is negative for binding. A member that reacted in every start, or in effect in its lowest structure, is missing. Reactions weren't searched for and no barrier was calculated, so a member with no remark on a lower product may be only metastable too. Members can also differ in their cell, as each one's coverage shows, and unlike surfaces in their slab's thickness and in how fully they're ended."], "members": [{"member": "CH4", "note": "1.1 per nm²; no bond to the surface; its class is unchecked against measurements", "r²SCAN+rVV10": -0.13, "rev-vdW-DF2": -0.11, "RPBE-D3": -0.18, "HSE06-D3": -0.17, "ωB97M-V": -0.14}, {"member": "NH3", "note": "1.1 per nm²; hydrogen-bonded; its class is unchecked against measurements", "r²SCAN+rVV10": -0.29, "rev-vdW-DF2": -0.23, "RPBE-D3": -0.31, "HSE06-D3": -0.29, "ωB97M-V": -0.27}, {"member": "H2O", "note": "1.1 per nm²; hydrogen-bonded; its class is unchecked against measurements", "r²SCAN+rVV10": -0.51, "rev-vdW-DF2": -0.47, "RPBE-D3": -0.5, "HSE06-D3": -0.49, "ωB97M-V": -0.45}, {"member": "HF", "note": "1.1 per nm²; hydrogen-bonded; the search also met a lower product of a reaction, at -1.55 eV in r²SCAN+rVV10; its class is unchecked against measurements", "r²SCAN+rVV10": -0.88, "rev-vdW-DF2": -0.83, "RPBE-D3": -0.87, "HSE06-D3": -0.84, "ωB97M-V": -0.77}], "agreement": {"margin": 0.05, "all methods": {"on_each_member's_sign": {"agree": 4, "disagree": 0}, "on_each_pair's_order": {"agree": 6, "disagree": 0}}, "rev-vdW-DF2 against r²SCAN+rVV10": {"on_each_member's_sign": {"agree": 4, "disagree": 0}, "on_each_pair's_order": {"agree": 6, "disagree": 0}, "mean_difference": 0.0425, "mean_absolute_difference_as_percent_of_the_mean_size": 9.4, "mean_absolute_difference_in_changes_between_members_as_percent_of_their_mean_size": 5.3}, "RPBE-D3 against r²SCAN+rVV10": {"on_each_member's_sign": {"agree": 4, "disagree": 0}, "on_each_pair's_order": {"agree": 6, "disagree": 0}, "mean_difference": -0.0125, "mean_absolute_difference_as_percent_of_the_mean_size": 5.0, "mean_absolute_difference_in_changes_between_members_as_percent_of_their_mean_size": 8.5}, "HSE06-D3 against r²SCAN+rVV10": {"on_each_member's_sign": {"agree": 4, "disagree": 0}, "on_each_pair's_order": {"agree": 6, "disagree": 0}, "mean_difference": 0.005, "mean_absolute_difference_as_percent_of_the_mean_size": 5.5, "mean_absolute_difference_in_changes_between_members_as_percent_of_their_mean_size": 10.5}, "ωB97M-V against r²SCAN+rVV10": {"on_each_member's_sign": {"agree": 4, "disagree": 0}, "on_each_pair's_order": {"agree": 6, "disagree": 0}, "mean_difference": 0.045, "mean_absolute_difference_as_percent_of_the_mean_size": 11.0, "mean_absolute_difference_in_changes_between_members_as_percent_of_their_mean_size": 16.2}}}]}